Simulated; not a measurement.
{"material": "I4/mmm Mn₂Au(001) on Pnma BaCl₂(100)", "family": "metals on semiconductors and insulators", "design": {"substrate": "BaCl2", "film": "Mn2Au", "fit": 1}, "method": "One abrupt interface between two stoichiometric slabs in vacuum, at 0 K, with the film strained to the substrate. Indices are on the axes of each space group's standard setting. Each crystal was relaxed beforehand in r²SCAN+rVV10 in VASP. The learned potential PET-MAD ranked its faces and endings, and with D3 chose the arrangement, and but for magnetic metals and some other magnets set the film's thinning and inner displacements and each slab's far face, which DFT holds as they are. r²SCAN+rVV10 in our DFT code (PAW, 480 eV, dipole correction) relaxed up to 6 Å on each side of the interface, and the same atoms of each slab alone, for up to three pairs of endings. The values are those of the pair with the highest work of separation less the cost of its two cuts, which is the potential's less what the bare slabs gain in DFT. Band edges are those of the unstrained bulk crystals in HSE06, plus any spin–orbit shift from r²SCAN in VASP, lined up by the atoms' potentials in each slab's middle, and followed to the interface along any field there.", "check_against_measurements": {"summary": "The barriers were compared with published measurements on 249 pairs, whatever face was measured and with a pair's two barriers related by its measured gap, and were 0.45 eV off for electrons and 0.53 for holes (root mean square), with the largest misses on wide gaps. Their differences between two substrates under one metal beat predicting none, though for electrons only narrowly without the gaps of over 5 eV, but those between two metals on one substrate didn't: they were 0.44 eV off against 0.38, though 70% of those measured at 0.2 eV or more had the right sign. The works were compared with those of 62 pairs, mostly from liquid drops on ceramics or glass and then raised by 28% (the median by which the solid metals' calculated surface energies exceed their liquids' measured surface tensions), and were 0.76 J/m² too high on average, most of all on nitrides, SiC and diamond, and their differences were worse than predicting none (1.04 against 0.54 J/m²). The dipole is unchecked. Where two metals' barriers were calculated to differ by 0.65 eV or more, the measured difference was typically a third of that, so a ranking of metals is the calculation's, and may not hold in real contacts. The 25 electron barriers that were calculated at 0.6 eV or less, with 1.5 eV or more for holes, were 0.5 eV too low on average. About a fifth of the library was added after this comparison: most of its magnets, ordered alloys and semimetals, every crystal of over 24 atoms, and those with Pr, Nd or a noble gas. Eleven electron barriers with those metals, seven of them Cr's, were then 0.77 eV off, or 0.43 without Cr on BN, which was 2.2 eV too low. Three more were stopped unfinished.", "properties": {"electron barrier": {"bar": "missed, with an error in a change of substrate of 0.63 eV, against a bar of 0.40 and 1.31 for predicting no change", "least_change_taken_as_resolved": "0.65 eV"}, "hole barrier": {"bar": "missed, with an error in a change of substrate of 0.80 eV, against a bar of 0.40 and 1.71 for predicting no change", "least_change_taken_as_resolved": "0.8 eV"}}, "failed": {"a barrier's change between two metals on one substrate": "an error of 0.44 eV, against a bar of 0.40 and 0.38 for predicting no change", "work of separation": "an error in a change of 1.04 J/m², against a bar of 0.45 and 0.54 for predicting no change"}}, "known_limit": "Against measurements of liquid metals on crystals with a gap, this method's works of separation did worse than predicting no change. They are those of ideal, clean faces, and can be many times the measured ones, above all on diamond, SiC and nitrides.", "warnings": ["r²SCAN often makes a magnetic metal's moments too large, as it may Mn₂Au's.", "Nothing tests how far the two crystals would react in time, or whether this interface could be grown. Other faces, endings or oxygen contents can give very different values."], "substrate": {"formula": "BaCl2", "space_group": "Pnma", "lattice_lengths_A": [7.823, 4.708, 9.422], "face": "(100)", "cells_in_the_ending": 1, "outer_planes_before_relaxing": "Cl, Cl at 0.9 Å, Ba₂ at 1.7 Å, Cl at 2.6 Å", "on_the_relaxed_bare_face": "each element's outermost atom lies at a depth of 0.0 Å for Cl and 1.2 Å for Ba", "hse06_gap_eV": 6.25, "r2scan_rvv10_gap_without_spin_orbit_coupling_eV": 5.46, "spin_orbit_coupling_included": true, "bare_ionisation_energy_eV": 8.26, "bare_electron_affinity_eV": 2.01}, "film": {"formula": "Mn2Au", "space_group": "I4/mmm", "lattice_lengths_A": [3.306, 3.306, 8.453], "face": "(001)", "cells_in_the_ending": 1, "outer_planes_before_relaxing": "Mn, Mn at 1.4 Å, Au at 2.8 Å", "on_the_relaxed_bare_face": "each element's outermost atom lies at a depth of 0.0 Å for Mn and 2.8 Å for Au", "space_group_note": "The group is that without the spins. The cell was relaxed in a magnetic order of lower symmetry.", "note": "The lattice lengths are the unstrained crystal's, and the bare levels the strained film's.", "bare_work_function_eV": 3.97}, "fit": "4 cells of Mn₂Au(001) on 1 of BaCl₂(100), with [1-10] along [010], in 44.4 Å² and 66 atoms; the film is strained by +0.8% and +0.7% in the plane and −0.8% along its normal", "values": {"electron_barrier_eV": 1.62, "hole_barrier_eV": 4.63, "work_of_separation_J_per_m2": 0.58, "shortest_distance_across_A": 2.48, "interface_dipole_eV": 0.34}, "standard_errors": {"work_of_separation_J_per_m2": 0.01, "electron_barrier_eV": 0.36, "hole_barrier_eV": 0.36, "interface_dipole_eV": 0.04, "shortest_distance_across_A": 0.07}, "definitions": {"electron_barrier_eV": "The substrate's conduction edge less the Fermi level.", "hole_barrier_eV": "The Fermi level less the substrate's valence edge.", "work_of_separation_J_per_m2": "The energy to part the interface into two relaxed slabs, with the film still strained.", "shortest_distance_across_A": "The shortest distance between an atom of the substrate and one of the film.", "interface_dipole_eV": "How far joining raises the film's levels against the substrate's, from where a common vacuum level puts them.", "standard_errors": "Rough allowances for tied endings, a field in a slab, charge in r²SCAN's bands or a semimetal's gap on the k-mesh. They aren't statistical, and leave out the method's own error."}, "search": ["the learned potential PET-MAD, with D3's dispersion, relaxed 32 placings of 2 pairs of endings, and has a work of separation of 0.99 J/m² for this one", "BaCl₂ ends, before relaxing and in one cell of its face, in Cl, Cl at 0.9 Å, Ba₂ at 1.7 Å, Cl at 2.6 Å", "Mn₂Au ends, before relaxing and in one cell of its face, in Mn, Mn at 1.4 Å, Au at 2.8 Å", "the potential has no spin, and was given V in place of Mn", "in the search, magnetic Mn₂Au kept its bulk's structure throughout"], "other_endings": ["in the same DFT with Mn₂Au ending in Au, Mn at 1.4 Å, Mn at 2.8 Å, which ranks 0.00 J/m² behind: electron barrier 2.34 eV, hole barrier 3.91 eV, dipole +0.26 eV and work of separation 0.55 J/m², with a bare work function of 4.61 eV for Mn₂Au and Au–Cl nearest across (its joined cell's furthest atom, of Cl, moved 0.56 Å)", "another pair of endings ties with the first, in this ranking or in the potential's alone, so its values could have come first"], "bonding": "shortest distance across 2.48 Å (Mn–Cl, the film's atom first); contacts within 1.17 times their covalent radii and 0.7 Å of both atoms' shortest: Mn–Cl 4.5 per nm² at 2.48–2.52 Å, Mn–Ba 4.5 per nm² at 3.66–3.83 Å", "magnetism": ["bulk Mn₂Au is antiferromagnetic, with 4.0 µB on Mn, which came lowest from 8 collinear starts in VASP's r²SCAN before it was relaxed, by 216 meV for each magnetic atom; longer and non-collinear orders weren't tried, and the real crystal's may differ", "in our DFT code's spheres, which differ from VASP's, its magnetic atoms nearest the interface have 3.9 to 4.2 µB on Mn, against 4.2 µB on Mn at the bare face; inside the slab they have 4.0 µB on Mn", "Mn₂Au's cells are counted as magnetic ones, and its slab's moments needn't cancel", "with spins started as in the bulk, the joined cell has 0.0 µB, and its parts 0.2"], "moments_of_the_structures_atoms_bohr_magnetons": [0.0, 0.0, -0.0, -0.0, -0.0, 0.0, 0.0, -0.0, 0.0, 0.0, 0.0, 0.0, 0.0, 0.0, 0.0, 0.0, 0.0, 0.0, 0.0, 0.0, 0.0, 0.0, 0.0, 0.0, 0.0, 0.01, 0.02, 0.02, 0.03, 0.03, -0.08, -4.08, 3.99, -0.0, -3.98, 3.94, 0.01, -3.97, 4.07, -0.08, -4.08, 3.99, -0.01, -3.98, 3.97, 0.01, -3.97, 4.16, -0.08, -4.08, 3.99, -0.0, -4.0, 3.95, 0.0, -3.97, 3.94, -0.08, -4.08, 3.99, -0.01, -4.0, 3.97, -0.01, -4.02, 4.02], "structure": {"cell_A": [[4.708, 0.0, 0.0], [0.0, 9.422, 0.0], [0.0, 0.0, 44.8]], "symbols": "Cl Cl Ba Ba Cl Cl Cl Cl Ba Ba Cl Cl Cl Cl Ba Ba Cl Cl Cl Cl Ba Ba Cl Cl Cl Cl Ba Ba Cl Cl Au Mn Mn Au Mn Mn Au Mn Mn Au Mn Mn Au Mn Mn Au Mn Mn Au Mn Mn Au Mn Mn Au Mn Mn Au Mn Mn Au Mn Mn Au Mn Mn", "substrate_atoms": 30, "positions_from_the_learned_potential_A": [[1.18, 3.01, 6.58], [1.18, 8.67, 6.83], [1.18, 5.86, 8.08], [3.53, 1.21, 7.8], [3.53, 4.16, 8.88], [3.53, 7.83, 9.61], [1.18, 1.58, 10.16], [1.18, 5.38, 11.12], [1.18, 8.3, 11.91], [3.53, 3.59, 11.92], [3.53, 0.65, 12.75], [3.53, 6.33, 13.64], [1.18, 3.1, 14.1], [1.18, 8.77, 15.0], [1.18, 5.83, 15.82], [3.53, 1.12, 15.84], [3.53, 4.06, 16.66], [3.53, 7.81, 17.55], [1.18, 1.61, 18.02], [1.18, 5.36, 18.91], [1.18, 8.3, 19.73], [3.53, 3.59, 19.75], [3.53, 0.67, 20.63], [3.54, 6.3, 21.5], [1.13, 3.1, 22.11], [1.2, 8.85, 22.87], [1.2, 5.88, 23.56], [3.51, 1.19, 23.69], [3.4, 4.11, 24.75], [3.73, 7.57, 25.14], [0.48, 6.34, 38.22], [2.83, 6.34, 36.81], [0.48, 6.34, 35.44], [2.83, 6.34, 34.03], [0.48, 6.34, 32.61], [2.83, 6.34, 31.25], [0.48, 6.34, 29.83], [2.83, 6.34, 28.42], [0.48, 6.34, 27.06], [0.48, 1.63, 38.22], [2.83, 1.63, 36.81], [0.48, 1.63, 35.44], [2.83, 1.63, 34.03], [0.48, 1.63, 32.61], [2.83, 1.63, 31.25], [0.48, 1.63, 29.83], [2.83, 1.63, 28.42], [0.48, 1.63, 27.06], [2.83, 8.7, 38.22], [0.48, 8.7, 36.81], [2.83, 8.7, 35.44], [0.48, 8.7, 34.03], [2.83, 8.7, 32.61], [0.48, 8.7, 31.25], [2.83, 8.7, 29.83], [0.48, 8.7, 28.42], [2.83, 8.7, 27.06], [2.83, 3.99, 38.22], [0.48, 3.99, 36.81], [2.83, 3.99, 35.44], [0.48, 3.99, 34.03], [2.83, 3.99, 32.61], [0.48, 3.99, 31.25], [2.83, 3.99, 29.83], [0.48, 3.99, 28.42], [2.83, 3.99, 27.06]], "relaxed_positions_A": [[1.18, 3.01, 6.58], [1.18, 8.67, 6.83], [1.18, 5.86, 8.08], [3.53, 1.21, 7.8], [3.53, 4.16, 8.88], [3.53, 7.83, 9.61], [1.18, 1.58, 10.16], [1.18, 5.38, 11.12], [1.18, 8.3, 11.91], [3.53, 3.59, 11.92], [3.53, 0.65, 12.75], [3.53, 6.33, 13.64], [1.18, 3.1, 14.1], [1.18, 8.77, 15.0], [1.18, 5.83, 15.82], [3.53, 1.12, 15.84], [3.53, 4.06, 16.66], [3.53, 7.81, 17.55], [1.18, 1.61, 18.02], [1.18, 5.36, 18.91], [1.18, 8.3, 19.73], [3.53, 3.59, 19.75], [3.53, 0.67, 20.57], [3.53, 6.34, 21.42], [1.15, 3.11, 21.99], [1.18, 8.88, 22.79], [1.18, 5.89, 23.61], [3.52, 1.15, 23.71], [3.47, 4.09, 24.57], [3.56, 7.61, 24.92], [0.5, 6.3, 38.21], [2.85, 6.3, 36.8], [0.5, 6.3, 35.43], [2.85, 6.3, 34.02], [0.5, 6.3, 32.6], [2.82, 6.29, 31.24], [0.44, 6.3, 29.87], [2.77, 6.27, 28.43], [0.44, 6.32, 27.16], [0.5, 1.59, 38.21], [2.85, 1.59, 36.8], [0.5, 1.59, 35.43], [2.85, 1.59, 34.02], [0.5, 1.59, 32.6], [2.88, 1.58, 31.23], [0.54, 1.59, 29.83], [2.92, 1.56, 28.33], [0.59, 1.54, 27.08], [2.85, 8.65, 38.21], [0.5, 8.65, 36.8], [2.85, 8.65, 35.43], [0.5, 8.65, 34.02], [2.85, 8.65, 32.6], [0.5, 8.66, 31.24], [2.86, 8.65, 29.84], [0.52, 8.68, 28.42], [2.87, 8.6, 27.08], [2.85, 3.94, 38.21], [0.5, 3.94, 36.8], [2.85, 3.94, 35.43], [0.5, 3.94, 34.02], [2.85, 3.94, 32.6], [0.5, 3.94, 31.23], [2.86, 3.92, 29.81], [0.52, 3.93, 28.36], [2.84, 3.96, 27.01]], "largest_force_eV_per_A": 0.078}, "run_times": ["structure search with the learned potential PET-MAD and D3 (66 atoms): 94 s on 16 vCPUs (Intel Xeon).", "r²SCAN+rVV10 potentials and edges of a bulk crystal in our DFT code (12 atoms): 4 s on 16 vCPUs (AMD EPYC).", "HSE06 band edges of a bulk crystal in our DFT code (12 atoms): 7 s on 16 vCPUs (AMD EPYC).", "r²SCAN+rVV10 relaxation of a slab in our DFT code, 5 runs (30 to 66 atoms): 18 to 751 s each on 16 vCPUs (AMD EPYC, Intel Xeon).", "r²SCAN+rVV10 single point of a slab in our DFT code, 2 runs (66 atoms): 150 to 174 s each on 60 vCPUs (AMD EPYC).", "r²SCAN+rVV10 single point of a slab in our DFT code, 3 runs (30 to 36 atoms): 41 to 150 s each on 16 vCPUs (Intel Xeon)."]}